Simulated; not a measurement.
{"formula": "Y2AgSi3", "space_group": "Imm2", "property": "electric field gradients and quadrupole couplings", "method": {"name": "r²SCAN", "program": "dft", "known_error": "In our tests on 74 crystals, 83 quadrupole couplings of various elements lay typically 10% from the measured ones, and within 25% four times in five, though small ones can be far off."}, "notes": ["The gradients are for atoms at rest. Vzz is the tensor's principal value of largest size. A site's number counts its element's sites in the structure's order."], "caution": "Some of these results are doubtful; see the notes after them.", "values": {"sites": {"Y1": {"Vzz_1e21_V_per_m2": 2.13, "asymmetry": 0.5}, "Y2": {"Vzz_1e21_V_per_m2": 1.0, "asymmetry": 0.48}, "Ag": {"Vzz_1e21_V_per_m2": 5.88, "asymmetry": 0.4, "Vzz_axis": "along a"}, "Si1": {"Vzz_1e21_V_per_m2": 1.83, "asymmetry": 0.12}, "Si2": {"Vzz_1e21_V_per_m2": 1.9, "asymmetry": 0.14}, "Si3": {"Vzz_1e21_V_per_m2": 1.49, "asymmetry": 0.8}}}, "structure": {"cell": {"a": 3.969, "b": 4.203, "c": 14.296}, "sites": [["Y", "2a", 0, 0, 0], ["Y", "2b", 0, 0.5, 0.2679], ["Ag", "2a", 0, 0, 0.5958], ["Si", "2a", 0, 0, 0.4277], ["Si", "2b", 0, 0.5, 0.6784], ["Si", "2b", 0, 0.5, 0.8392]], "relaxed_in": "r²SCAN", "starting_structure": "a guess, made by putting other elements into another crystal's structure, and relaxing or resizing it with learned potentials"}, "ground_state": {"method": "r²SCAN", "program": "dft", "energy_above_hull_meV_per_atom": 0, "magnetic_order": "none"}, "notes_on_the_results": {"notes": ["By Löwdin's projections, Ag's d orbitals hold 9.68 electrons, and dxy + dx²−y² − (dxz + dyz)/2 − dz² is −0.07, with z along the axis of Vzz. These counts move charge from anions to cations, so they compare only between sites with like neighbours, and to about 0.03 electron. A positive imbalance makes Vzz more positive, but uneven p orbitals, which aren't counted, often outweigh it.", "At Y1, Y2, Si1, Si2 and Si3, a coarser mesh of k-points may change the gradient by up to a quarter, or by 0.04 × 10²¹ V/m² where it is small."]}, "run_times": {"this_property": ["r²SCAN single point with electric field gradients, 2 runs (6 atoms): 12 s (1,728 k-points) and 26 s (3,456 k-points) on 16 vCPUs (AMD EPYC).", "r²SCAN single point (6 atoms, 800 k-points): 27 s on 4 vCPUs (AMD EPYC).", "Together these used 12 vCPU-minutes."]}}